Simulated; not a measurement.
{"formula": "InPTe4", "space_group": "P-42c", "property": "band gap", "method": {"name": "HSE06, without phonons or spin–orbit coupling, but for the values that name the coupling", "program": "dft", "known_error": "In our tests on 150 semiconductors to which it gave 1 to 4 eV, HSE06 missed the measured gap by 0.3 eV on average, and was up to about 1 eV too narrow in ionic ones."}, "notes": ["The change that spin–orbit coupling makes to the gap is from HSE06 made self-consistent with it.", "In our tests on 16 gaps under 4 eV, HSE06 with the coupling was 0.2 eV narrower than measured on average, and it can be 1 eV narrower in an ionic crystal.", "Coordinates of k are in the reciprocal axes of the conventional cell."], "values": {"band_gap_eV": 1.03, "gap_type": "direct", "valence_top_at": "Γ", "conduction_bottom_at": "Γ", "least_direct_gap_eV": 1.03, "band_gap_with_spin_orbit_eV": 0.98, "gap_type_with_spin_orbit": "indirect, but nearly direct", "least_direct_gap_with_spin_orbit_eV": 1.0}, "structure": {"cell": {"a": 6.97, "c": 9.162}, "sites": [["In", "2a", 0, 0, 0.25], ["P", "2b", 0.5, 0, 0.25], ["Te", "8n", 0.1906, 0.2786, 0.5885]], "relaxed_in": "r²SCAN+rVV10", "starting_structure": "a guess, made by putting other elements into a structure that a learned potential had relaxed, and scaling its cell"}, "ground_state": {"method": "r²SCAN+rVV10", "program": "dft", "energy_above_hull_meV_per_atom": 132, "band_gap_eV": 0.6, "band_gap_with_spin_orbit_eV": 0.56, "magnetic_order": "none"}, "notes_on_the_results": {"notes": ["The valence bands are as high at a point near k = (0.19, 0, 0), to within 0.01 eV.", "The remaining notes are on the crystal's structure and ground state.", "Another structure of this formula, one built by analogy with a form of InPS₄, in space group I-4, lies 15 meV per atom below the crystal."]}, "run_times": {"this_property": ["HSE06 single point with band energies, 2 runs (12 atoms): 21 s (8 k-points, bands at 1 k-point) and 58 s (32 k-points, bands at 2 k-points) on 16 vCPUs (AMD EPYC).", "HSE06+SOC single point with band energies (12 atoms, 8 k-points, bands at 1 k-point): 77 s on 32 vCPUs (AMD EPYC).", "Together these used 62 vCPU-minutes."]}}